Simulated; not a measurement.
{"series": "Selective deposition: HfCp(OMe)₃ [(cyclopentadienyl)trimethoxohafnium] on a layer of each inhibitor on bare W(110)", "what_changes": "the inhibitor", "about": "These values are gathered from the members' own records, and the series may have further members that aren't given here. A pair of members is compared in the methods that have both. The methods disagree on it if two put it in opposite orders, each by more than any stated margin, and it's otherwise too close to tell if one is within that margin. Signs are counted likewise. A percentage is null where the mean size is within the margin. Agreement between methods doesn't show that they're right.", "quantities": [{"quantity": "the whole precursor's adsorption energy on the full layer, in eV", "methods_and_checks": ["Plane-wave PAW DFT on slabs in the DFT code. Learned potentials proposed the structures, r²SCAN+rVV10 converged them, and any other method is a single point on those. Energies have no zero-point terms. Each member has the fastest of its searched reactions, by transition-state theory at 250 °C and 10 Pa, so the sort can change along the series. A product can fall back until its by-product leaves, or until a further step uses it up, which is assumed to take a second. An H atom that splits off an arriving molecule on a metal is assumed not to return. The layer is one packing in a small periodic cell, on an ideal slab, and a missing molecule repeats in every cell. A real layer has a range of gaps, and boundaries and dirt, and can spread aside to make room. A co-reactant can also change it, as by hydrolysing a silane's remaining ligands. So these numbers don't say whether a real film grows. No barrier in a layer has been checked against a measurement. Forty cases on layers were searched again, from another seed and with twice the effort. In r²SCAN+rVV10, 76 bound states moved by 0.06 eV on average (5% of the binding), and three were lower by 0.2 to 0.9 eV. 126 reactions' tops moved by 0.15 eV (13% of their mean distance from the gas's level): 12 were lower by 0.2 to 1.3 eV, and 14 higher by 0.2 to 1.0. So the fastest rate at 250 °C moved over a hundredfold on 17 of 75 faces. Both searches share their potentials and their rules for sites, and can miss the same path. These are calculated steps on ideal slabs, and no forecast of whether or where a film grows, even where the methods agree. A rule that we built on such steps called 22 of 50 published cases of selective deposition rightly (44%), where always saying “no selectivity” gets 25."], "members": [{"member": "AcOH [acetic acid]", "r²SCAN+rVV10": -0.58, "rev-vdW-DF2": -0.47, "optB88-vdW": -0.7}, {"member": "BuSH [butanethiol]", "r²SCAN+rVV10": -0.45, "rev-vdW-DF2": -0.38, "optB88-vdW": -0.59}, {"member": "Hacac [acetylacetone (enol)]", "r²SCAN+rVV10": -0.66, "rev-vdW-DF2": -0.55, "optB88-vdW": -0.78}, {"member": "SiMe₂(NMe₂)₂ [bis(dimethylamino)dimethylsilane]", "r²SCAN+rVV10": -0.66, "rev-vdW-DF2": -0.53, "optB88-vdW": -0.79}, {"member": "SiMe₃(NMe₂) [(dimethylamino)trimethylsilane]", "r²SCAN+rVV10": -0.7, "rev-vdW-DF2": -0.59, "optB88-vdW": -0.91}, {"member": "aniline", "r²SCAN+rVV10": -0.92, "rev-vdW-DF2": -0.76, "optB88-vdW": -1.04}], "agreement": {"margin": 0.1, "all methods": {"on_each_member's_sign": {"agree": 6, "disagree": 0}, "on_each_pair's_order": {"agree": 9, "disagree": 0, "too_close_to_tell": 6}}, "rev-vdW-DF2 against r²SCAN+rVV10": {"on_each_member's_sign": {"agree": 6, "disagree": 0}, "on_each_pair's_order": {"agree": 9, "disagree": 0, "too_close_to_tell": 6}, "mean_difference": 0.115, "mean_absolute_difference_as_percent_of_the_mean_size": 17.4, "mean_absolute_difference_in_changes_between_members_as_percent_of_their_mean_size": 18.8}, "optB88-vdW against r²SCAN+rVV10": {"on_each_member's_sign": {"agree": 6, "disagree": 0}, "on_each_pair's_order": {"agree": 10, "disagree": 0, "too_close_to_tell": 5}, "mean_difference": -0.14, "mean_absolute_difference_as_percent_of_the_mean_size": 21.2, "mean_absolute_difference_in_changes_between_members_as_percent_of_their_mean_size": 19.2}}}, {"quantity": "the energy of the fastest reaction's top on the full layer, from the reactants, in eV", "methods_and_checks": ["Plane-wave PAW DFT on slabs in the DFT code. Learned potentials proposed the structures, r²SCAN+rVV10 converged them, and any other method is a single point on those. Energies have no zero-point terms. Each member has the fastest of its searched reactions, by transition-state theory at 250 °C and 10 Pa, so the sort can change along the series. A product can fall back until its by-product leaves, or until a further step uses it up, which is assumed to take a second. An H atom that splits off an arriving molecule on a metal is assumed not to return. The layer is one packing in a small periodic cell, on an ideal slab, and a missing molecule repeats in every cell. A real layer has a range of gaps, and boundaries and dirt, and can spread aside to make room. A co-reactant can also change it, as by hydrolysing a silane's remaining ligands. So these numbers don't say whether a real film grows. No barrier in a layer has been checked against a measurement. Forty cases on layers were searched again, from another seed and with twice the effort. In r²SCAN+rVV10, 76 bound states moved by 0.06 eV on average (5% of the binding), and three were lower by 0.2 to 0.9 eV. 126 reactions' tops moved by 0.15 eV (13% of their mean distance from the gas's level): 12 were lower by 0.2 to 1.3 eV, and 14 higher by 0.2 to 1.0. So the fastest rate at 250 °C moved over a hundredfold on 17 of 75 faces. Both searches share their potentials and their rules for sites, and can miss the same path. These are calculated steps on ideal slabs, and no forecast of whether or where a film grows, even where the methods agree. A rule that we built on such steps called 22 of 50 published cases of selective deposition rightly (44%), where always saying “no selectivity” gets 25."], "members": [{"member": "AcOH [acetic acid]", "note": "HfCp(OMe)₃ → C₈H₁₃HfO₃* + H*, by C–H scission. Somewhere on its path inhibitors have moved across the face, with no barrier calculated for that.", "r²SCAN+rVV10": 2.34, "rev-vdW-DF2": 2.62, "optB88-vdW": 2.31}, {"member": "BuSH [butanethiol]", "note": "HfCp(OMe)₃ → C₈H₁₃HfO₃* + H*, by C–H scission. Its top is a constrained structure, and no saddle. Somewhere on its path inhibitors have moved across the face, with no barrier calculated for that.", "r²SCAN+rVV10": 5.27, "rev-vdW-DF2": 5.69, "optB88-vdW": 5.49}, {"member": "Hacac [acetylacetone (enol)]", "note": "HfCp(OMe)₃ → C₈H₁₃HfO₃* + H*, by C–H scission.", "r²SCAN+rVV10": 0.75, "rev-vdW-DF2": 0.96, "optB88-vdW": 0.86}, {"member": "SiMe₂(NMe₂)₂ [bis(dimethylamino)dimethylsilane]", "note": "HfCp(OMe)₃ → C₈H₁₃HfO₃* + H*, by C–H scission.", "r²SCAN+rVV10": 0.76, "rev-vdW-DF2": 0.92, "optB88-vdW": 0.73}, {"member": "SiMe₃(NMe₂) [(dimethylamino)trimethylsilane]", "note": "HfCp(OMe)₃ → C₈H₁₃HfO₃* + H*, by C–H scission. Somewhere on its path inhibitors have moved across the face, with no barrier calculated for that.", "r²SCAN+rVV10": 0.37, "rev-vdW-DF2": 0.54, "optB88-vdW": 0.23}, {"member": "aniline", "note": "[C₆H₅N]H* + HfCp(OMe)₃ → [C₆H₅N]Hf(C₅H₅)(OMe)₂* + MeOH, where the inhibitor's group is in square brackets.", "r²SCAN+rVV10": 0.02, "rev-vdW-DF2": 0.33, "optB88-vdW": 0.08}], "agreement": {"margin": 0.1, "all methods": {"on_each_member's_sign": {"agree": 5, "disagree": 0, "too_close_to_tell": 1}, "on_each_pair's_order": {"agree": 14, "disagree": 0, "too_close_to_tell": 1}}, "rev-vdW-DF2 against r²SCAN+rVV10": {"on_each_member's_sign": {"agree": 5, "disagree": 0, "too_close_to_tell": 1}, "on_each_pair's_order": {"agree": 14, "disagree": 0, "too_close_to_tell": 1}, "mean_difference": 0.258, "mean_absolute_difference_as_percent_of_the_mean_size": 16.3, "mean_absolute_difference_in_changes_between_members_as_percent_of_their_mean_size": 5.6}, "optB88-vdW against r²SCAN+rVV10": {"on_each_member's_sign": {"agree": 5, "disagree": 0, "too_close_to_tell": 1}, "on_each_pair's_order": {"agree": 14, "disagree": 0, "too_close_to_tell": 1}, "mean_difference": 0.0317, "mean_absolute_difference_as_percent_of_the_mean_size": 6.2, "mean_absolute_difference_in_changes_between_members_as_percent_of_their_mean_size": 7.2}}}, {"quantity": "the whole precursor's adsorption energy on the layer with one molecule missing, in eV", "methods_and_checks": ["Plane-wave PAW DFT on slabs in the DFT code. Learned potentials proposed the structures, r²SCAN+rVV10 converged them, and any other method is a single point on those. Energies have no zero-point terms. Each member has the fastest of its searched reactions, by transition-state theory at 250 °C and 10 Pa, so the sort can change along the series. A product can fall back until its by-product leaves, or until a further step uses it up, which is assumed to take a second. An H atom that splits off an arriving molecule on a metal is assumed not to return. The layer is one packing in a small periodic cell, on an ideal slab, and a missing molecule repeats in every cell. A real layer has a range of gaps, and boundaries and dirt, and can spread aside to make room. A co-reactant can also change it, as by hydrolysing a silane's remaining ligands. So these numbers don't say whether a real film grows. No barrier in a layer has been checked against a measurement. Forty cases on layers were searched again, from another seed and with twice the effort. In r²SCAN+rVV10, 76 bound states moved by 0.06 eV on average (5% of the binding), and three were lower by 0.2 to 0.9 eV. 126 reactions' tops moved by 0.15 eV (13% of their mean distance from the gas's level): 12 were lower by 0.2 to 1.3 eV, and 14 higher by 0.2 to 1.0. So the fastest rate at 250 °C moved over a hundredfold on 17 of 75 faces. Both searches share their potentials and their rules for sites, and can miss the same path. These are calculated steps on ideal slabs, and no forecast of whether or where a film grows, even where the methods agree. A rule that we built on such steps called 22 of 50 published cases of selective deposition rightly (44%), where always saying “no selectivity” gets 25."], "members": [{"member": "AcOH [acetic acid]", "r²SCAN+rVV10": -0.48, "rev-vdW-DF2": -0.38, "optB88-vdW": -0.59}, {"member": "BuSH [butanethiol]", "r²SCAN+rVV10": -0.73, "rev-vdW-DF2": -0.64, "optB88-vdW": -0.96}, {"member": "Hacac [acetylacetone (enol)]", "r²SCAN+rVV10": -2.23, "rev-vdW-DF2": -1.88, "optB88-vdW": -1.88}, {"member": "SiMe₂(NMe₂)₂ [bis(dimethylamino)dimethylsilane]", "r²SCAN+rVV10": -2.82, "rev-vdW-DF2": -2.27, "optB88-vdW": -2.26}, {"member": "SiMe₃(NMe₂) [(dimethylamino)trimethylsilane]", "r²SCAN+rVV10": -3.25, "rev-vdW-DF2": -2.71, "optB88-vdW": -2.9}, {"member": "aniline", "r²SCAN+rVV10": -1.13, "rev-vdW-DF2": -0.86, "optB88-vdW": -0.92}], "agreement": {"margin": 0.1, "all methods": {"on_each_member's_sign": {"agree": 6, "disagree": 0}, "on_each_pair's_order": {"agree": 14, "disagree": 0, "too_close_to_tell": 1}}, "rev-vdW-DF2 against r²SCAN+rVV10": {"on_each_member's_sign": {"agree": 6, "disagree": 0}, "on_each_pair's_order": {"agree": 15, "disagree": 0}, "mean_difference": 0.317, "mean_absolute_difference_as_percent_of_the_mean_size": 17.9, "mean_absolute_difference_in_changes_between_members_as_percent_of_their_mean_size": 17.4}, "optB88-vdW against r²SCAN+rVV10": {"on_each_member's_sign": {"agree": 6, "disagree": 0}, "on_each_pair's_order": {"agree": 14, "disagree": 0, "too_close_to_tell": 1}, "mean_difference": 0.188, "mean_absolute_difference_as_percent_of_the_mean_size": 17.0, "mean_absolute_difference_in_changes_between_members_as_percent_of_their_mean_size": 25.8}}}, {"quantity": "the energy of the fastest reaction's top on the layer with one molecule missing, from the reactants, in eV", "methods_and_checks": ["Plane-wave PAW DFT on slabs in the DFT code. Learned potentials proposed the structures, r²SCAN+rVV10 converged them, and any other method is a single point on those. Energies have no zero-point terms. Each member has the fastest of its searched reactions, by transition-state theory at 250 °C and 10 Pa, so the sort can change along the series. A product can fall back until its by-product leaves, or until a further step uses it up, which is assumed to take a second. An H atom that splits off an arriving molecule on a metal is assumed not to return. The layer is one packing in a small periodic cell, on an ideal slab, and a missing molecule repeats in every cell. A real layer has a range of gaps, and boundaries and dirt, and can spread aside to make room. A co-reactant can also change it, as by hydrolysing a silane's remaining ligands. So these numbers don't say whether a real film grows. No barrier in a layer has been checked against a measurement. Forty cases on layers were searched again, from another seed and with twice the effort. In r²SCAN+rVV10, 76 bound states moved by 0.06 eV on average (5% of the binding), and three were lower by 0.2 to 0.9 eV. 126 reactions' tops moved by 0.15 eV (13% of their mean distance from the gas's level): 12 were lower by 0.2 to 1.3 eV, and 14 higher by 0.2 to 1.0. So the fastest rate at 250 °C moved over a hundredfold on 17 of 75 faces. Both searches share their potentials and their rules for sites, and can miss the same path. These are calculated steps on ideal slabs, and no forecast of whether or where a film grows, even where the methods agree. A rule that we built on such steps called 22 of 50 published cases of selective deposition rightly (44%), where always saying “no selectivity” gets 25."], "members": [{"member": "AcOH [acetic acid]", "note": "HfCp(OMe)₃ → C₈H₁₃HfO₃* + H*, by C–H scission, where the product has changes beyond this equation (1 C–C bond formed with an inhibitor's C). Somewhere on its path other bonds changed too, or an inhibitor was pushed up.", "r²SCAN+rVV10": 1.3, "rev-vdW-DF2": 1.62, "optB88-vdW": 1.4}, {"member": "BuSH [butanethiol]", "note": "HfCp(OMe)₃ → C₈H₁₃HfO₃* + H*, by C–H scission. Somewhere on its path inhibitors have moved across the face, with no barrier calculated for that.", "r²SCAN+rVV10": 1.27, "rev-vdW-DF2": 1.66, "optB88-vdW": 1.45}, {"member": "Hacac [acetylacetone (enol)]", "note": "HfCp(OMe)₃ → C₈H₁₃HfO₃* + H*, by C–H scission, where the product has changes beyond this equation (1 more C–H bond parted). Its top is a constrained structure, and no saddle. Somewhere on its path other bonds changed too, or an inhibitor was pushed up.", "r²SCAN+rVV10": -1.29, "rev-vdW-DF2": -0.8, "optB88-vdW": -0.66}, {"member": "SiMe₂(NMe₂)₂ [bis(dimethylamino)dimethylsilane]", "note": "HfCp(OMe)₃ → C₈H₁₃HfO₃* + H*, by C–H scission.", "r²SCAN+rVV10": -2.72, "rev-vdW-DF2": -2.18, "optB88-vdW": -2.15}, {"member": "SiMe₃(NMe₂) [(dimethylamino)trimethylsilane]", "note": "HfCp(OMe)₃ → C₈H₁₃HfO₃* + H*, by C–H scission, where the product has changes beyond this equation (1 more C–H bond parted). Somewhere on its path other bonds changed too, or an inhibitor was pushed up.", "r²SCAN+rVV10": -2.46, "rev-vdW-DF2": -1.89, "optB88-vdW": -1.79}, {"member": "aniline", "note": "HfCp(OMe)₃ → its products* (C–H parted). It's taken to have no barrier, which DFT didn't test."}], "agreement": {"margin": 0.1, "all methods": {"on_each_member's_sign": {"agree": 5, "disagree": 0}, "on_each_pair's_order": {"agree": 9, "disagree": 0, "too_close_to_tell": 1}}, "rev-vdW-DF2 against r²SCAN+rVV10": {"on_each_member's_sign": {"agree": 5, "disagree": 0}, "on_each_pair's_order": {"agree": 9, "disagree": 0, "too_close_to_tell": 1}, "mean_difference": 0.462, "mean_absolute_difference_as_percent_of_the_mean_size": 25.6, "mean_absolute_difference_in_changes_between_members_as_percent_of_their_mean_size": 5.5}, "optB88-vdW against r²SCAN+rVV10": {"on_each_member's_sign": {"agree": 5, "disagree": 0}, "on_each_pair's_order": {"agree": 9, "disagree": 0, "too_close_to_tell": 1}, "mean_difference": 0.43, "mean_absolute_difference_as_percent_of_the_mean_size": 23.8, "mean_absolute_difference_in_changes_between_members_as_percent_of_their_mean_size": 13.5}}}]}